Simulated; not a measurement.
{"property": "nucleation of a metal on a surface: a small cluster", "metal": "Re", "atoms": 3, "substrate": "bare InP(110)", "series": ["Re clusters on bare InP(110), by the number of atoms", "Clusters of 3 atoms on bare InP(110), by the metal", "Clusters of 3 Re atoms, by the substrate"], "slab": "The slab was cut from the bulk crystal, with 5 atomic layers and a bare, relaxed back. The lowest 2 are held. Its cell has 60 atoms.", "method": "Plane-wave PAW DFT, with a dipole correction, a 2×2 k-mesh shifted off Γ and 0.03 eV of Gaussian smearing, from which the energies are extrapolated to none. r²SCAN+rVV10 (cutoff 450 eV) chose the structures. PBEsol (420 eV) and rev-vdW-DF2 (420 eV) relaxed those again wherever they give a value, with no wider search. All are on r²SCAN+rVV10's lattice. In the DFT code each final energy had a search for lower electronic states with collinear spins, which doesn't try every magnetic order. There is no spin–orbit, zero-point or thermal term, and no vibrations were calculated. The free atom is in each method's lowest state, which needn't be the real atom's.", "search": "The learned potentials PET-MAD-S v1.6.0 and PET-OMat-S v1.0.0 (with D3) and a third one relaxed 530 random, grown and altered starts, and any that split or came within 4.3 Å of its periodic image was dropped. r²SCAN+rVV10 at 450 eV on a 1×1 k-mesh shifted off Γ began to relax 6 of their low structures, and went on with 3, of which 1 had the full settings. A potential also chose some of the relaxations' steps, but every structure here ends on DFT's own forces (at most 0.06 eV/Å, or 0.08 in the other relaxed methods). In rev-vdW-DF2 the lone adatom is a lower one, at another site or spin than the one that is printed, from a separate search for its diffusion in the same cell. The clusters had no such search, so that is left out of the agreement on the binding's sign.", "definitions": "On the learned potentials most of this metal's clusters break bonds of this surface, so flat and heaped ones aren't compared. The energies are of the lowest structure that was met by relaxing clusters onto the surface, and include any reaction, so the binding against free atoms is only a lower bound. A positive binding is a gain.", "known_errors": "This method missed our own marks against measurements. In r²SCAN+rVV10, dimers' binding on metals had a median error of 47% (0.09 eV; always guessing the measured median gives 34%), too strong in 6 of 14, with the right sign in 10 of 11 changes over 0.1 eV. Lone atoms' binding, nearly all on metals, had a median error of 26% (0.53 eV; always guessing the measured median gives 15%), too strong in 21 of 26, with the right sign in 48 of 62 changes over 0.1 eV. Whether the flat cluster of six is the lower gave the observed wetting in 50 of 59 pairs, and wrongly said 'wets' in 9 and 'does not wet' in 0, while guessing that metals alone are wetted gets 50. No nitride, silica or passivated face was among these. A search of twice the effort from another seed, on 5 random pairs of this sort, ended over 0.1 eV lower for 3 of 10 structures and as much higher for 1 (by at most 0.6 eV, or 4% of that one's binding against free atoms).", "doubts": ["Some of these results are doubtful; see the notes after them."], "energies_eV": {"binding per atom, against lone adatoms": {"r²SCAN+rVV10": 1.37, "PBEsol": 1.4, "rev-vdW-DF2": 1.25}, "energy per atom over the bulk metal": {"r²SCAN+rVV10": 2.03, "PBEsol": 1.76, "rev-vdW-DF2": 1.76}, "binding per atom, against free atoms": {"r²SCAN+rVV10": 5.93, "PBEsol": 7.03, "rev-vdW-DF2": 6.32}}, "agreement_on_the_sign": {"binding per atom, against lone adatoms": "all 2 methods agree"}, "structures_in_r²SCAN+rVV10": {"surface_cell_ang": [[12.49, 0.0], [0.0, 11.77]], "lowest": {"shape": "planar", "distances_between_neighbours_ang": [2.77, 2.81], "each_atom's_nearest_in_the_slab_ang": ["P 2.29, P 2.30, P 2.31, P 2.32", "P 2.18, P 2.34, P 2.44", "P 2.31, P 2.35, P 2.41"], "heights_over_the_clean_slab's_highest_atom_but_H_ang": [-0.91, -0.34, -0.69], "slab_bonds_parted": {"In–P": 4}, "largest_move_of_a_slab_atom_but_H_ang": 2.53, "bader_charge_e": 0.39, "atoms'_Hirshfeld_moments_muB": [0.0, 0.0, 0.5], "moment_of_the_cell_muB": 1.0, "highest_filled_and_lowest_empty_level_on_the_mesh_from_the_vacuum_eV": [-4.63, -4.31], "binding_within_the_cluster_lifted_off_and_frozen_eV": 3.05, "binding_of_that_frozen_cluster_to_the_slab_eV": 14.75, "distance_to_its_periodic_image_ang": 8.4, "atoms_from_its_middle_ang": ["Re 0.00 1.22 -0.26", "Re 2.06 -0.61 0.30", "Re -2.06 -0.61 -0.04"], "nearest_slab_atoms_ang": ["P 3.57 -0.02 1.76", "P 0.07 3.33 0.64", "P -0.12 -0.39 1.38", "P 1.78 0.68 -1.63", "P -1.71 0.86 -1.78", "P -3.56 -2.28 0.67", "In -2.80 1.89 0.52", "In -4.14 -0.76 -1.77", "In 1.45 -3.29 0.33", "In 4.26 -1.47 -1.15", "In 0.05 -1.54 -1.67", "In 2.51 2.24 0.74", "In -1.41 -3.65 0.36"]}}, "lone_adatom": {"binding_against_the_free_atom_eV": {"r²SCAN+rVV10": 4.57, "PBEsol": 5.62, "rev-vdW-DF2": 5.07}, "in_r²SCAN+rVV10": {"each_atom's_nearest_in_the_slab_ang": ["P 2.14, P 2.26, P 2.43"], "heights_over_the_clean_slab's_highest_atom_but_H_ang": [-0.5], "slab_bonds_parted": {"In–P": 3}, "largest_move_of_a_slab_atom_but_H_ang": 3.16, "bader_charge_e": 0.11, "atoms'_Hirshfeld_moments_muB": [0.4], "moment_of_the_cell_muB": 1.0, "highest_filled_and_lowest_empty_level_on_the_mesh_from_the_vacuum_eV": [-4.8, -4.29]}}, "free_atom's_unpaired_electrons": {"r²SCAN+rVV10": 5.0, "PBEsol": 5.0, "rev-vdW-DF2": 5.0, "HSE06+D3(BJ)": 5.0}, "bulk_metal_cohesive_energy_eV": {"r²SCAN+rVV10": 7.96, "PBEsol": 8.79, "rev-vdW-DF2": 8.08}, "clean_slab_in_r²SCAN+rVV10": {"band_edges_from_the_vacuum_on_a_2x2_mesh_through_Gamma_eV": [-5.41, -4.07]}, "other_runs": "Those of the lone adatom, the clean slab and the other references are in this pair's record of two atoms, and each smaller cluster's in its own.", "notes_on_the_results": {"doubts": ["Under the lowest cluster of 2, a slab atom over 4.5 Å away moved by 0.4 Å, so its energy may include a change of the surface itself.", "An atom of the lowest cluster of 2 lies 1.1 Å below the slab's highest atom but H, and so in the surface or a hollow of it.", "Under the lowest cluster, a slab atom over 4.5 Å away moved by 0.6 Å, so its energy may include a change of the surface itself.", "An atom of the lowest cluster lies 0.9 Å below the slab's highest atom but H, and so in the surface or a hollow of it.", "On the learned potentials, bonds of the slab parted under 69% of the clusters of four that were let down on it. Such structures are many, so a lower one may well have been missed, for the lone adatom too."]}, "run_times": ["relaxations with a learned potential, and not DFT, 2 runs (63 atoms): 12 to 21 s each on one shared H100.", "search for a cluster's structures on the learned potential PET-MAD-S v1.6.0 (63 atoms): 875 s on 8 vCPUs (AMD EPYC).", "search for a cluster's structures on the learned potential PET-OMat-S v1.0.0 (63 atoms): 700 s on 8 vCPUs (AMD EPYC).", "r²SCAN+rVV10 points of a first look at a cluster, in the DFT code (63 atoms): 16 s on one H100.", "r²SCAN+rVV10 points of a first look at a cluster (first steps chosen on PET-MAD-S v1.6.0, corrected to them), in the DFT code (63 atoms): 25 s on one H100.", "r²SCAN+rVV10 points of a first look at a cluster (first steps chosen on PET-OMat-S v1.0.0, corrected to them), in the DFT code, 4 runs (63 atoms): 22 to 25 s each on one H100.", "r²SCAN+rVV10 points that relax a cluster (first steps chosen on PET-MAD-S v1.6.0, corrected to them), in the DFT code (63 atoms): 18 s on one H100.", "r²SCAN+rVV10 points that relax a cluster (first steps chosen on PET-OMat-S v1.0.0, corrected to them), in the DFT code, 2 runs (63 atoms): 18 to 22 s each on one H100.", "r²SCAN+rVV10 points that relax a cluster, with the search for lower states (first steps chosen on PET-MAD-S v1.6.0, corrected to them), in the DFT code (63 atoms): 31 s on one H100.", "PBEsol points that relax a cluster, with the search for lower states (first steps chosen on PET-MAD-S v1.6.0, corrected to them), in the DFT code (63 atoms): 22 s on one H100.", "rev-vdW-DF2 points that relax a cluster, with the search for lower states (first steps chosen on PET-MAD-S v1.6.0, corrected to them), in the DFT code (63 atoms): 30 s on one H100.", "r²SCAN+rVV10 single points of a cluster lifted off its slab, with the search for lower states, in the DFT code (3 atoms): 15 s on one H100."]}